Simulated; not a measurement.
{"formula": "AcCd3P3", "space_group": "P6_3/mmc", "property": "band gap", "method": {"name": "HSE06, without phonons or spin–orbit coupling, but for the values that name the coupling", "program": "dft", "known_error": "In our tests on 150 semiconductors to which it gave 1 to 4 eV, HSE06 missed the measured gap by 0.3 eV on average, and was up to about 1 eV too narrow in ionic ones."}, "notes": ["The change that spin–orbit coupling makes to the gap is from HSE06 made self-consistent with it."], "structure": {"cell": {"a": 4.339, "c": 21.459}, "sites": [["Ac", "2a", 0, 0, 0], ["Cd", "2c", "1/3", "2/3", 0.25], ["Cd", "4f", "1/3", "2/3", 0.63], ["P", "2d", "1/3", "2/3", 0.75], ["P", "4f", "1/3", "2/3", 0.0837]], "relaxed_in": "r²SCAN+rVV10", "starting_structure": "a guess, made by putting other elements into another crystal's structure, and relaxing or resizing it with learned potentials"}, "values": {"band_gap_eV": 1.17, "gap_type": "indirect", "valence_top_at": "Γ", "conduction_bottom_at": "M", "least_direct_gap_eV": 1.29, "least_direct_gap_at": "Γ", "band_gap_with_spin_orbit_eV": 1.14, "least_direct_gap_with_spin_orbit_eV": 1.26}, "ground_state": {"method": "r²SCAN+rVV10", "program": "dft", "energy_above_hull_meV_per_atom": 0, "band_gap_eV": 0.82, "band_gap_with_spin_orbit_eV": 0.8, "magnetic_order": "none"}, "run_times": {"this_property": ["HSE06 single point with band energies (14 atoms, 25 k-points, bands at 3 k-points): 18 s on 32 vCPUs (Intel Xeon).", "HSE06 single point (14 atoms, 16 k-points): 9 s on 16 vCPUs (Intel Xeon).", "HSE06+SOC single point (14 atoms, 16 k-points): 2.6 min on 32 vCPUs (Intel Xeon).", "Together these used 95 vCPU-minutes."]}}